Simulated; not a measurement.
{"formula": "FrPa2F11", "space_group": "Ibam", "property": "Bader charges", "method": {"name": "r²SCAN, with Bader's analysis of the density", "program": "our DFT code", "known_error": "In our tests on over 100 crystals, our DFT code's and VASP's mean charges of an element differed by 0.01 e in the median, and by about 0.3 e at most, in perchlorates, where our DFT code's match a calculation with all the electrons."}, "notes": ["Sites are numbered by element in the order of the structure's list, and are given only where an element's atoms differ by 0.05 e or more.", "A Bader charge is not an oxidation state: in a salt it's usually smaller, and in an alloy it also counts how the atoms share the space.", "Our own script averages the atoms' charges, and gives any maximum of the density on a bond between two like atoms of a non-metal or metalloid to those atoms.", "The values leave out spin–orbit coupling.", "The remaining notes are on the crystal's structure and ground state.", "Nearly all the compounds of Fr from which the hull is built are copies of like elements' compounds, so a missing competing phase is likelier than usual.", "Few compounds of Pa have been made, so a missing competing phase is likelier than usual.", "Where empty 5f levels set the gap, that in r²SCAN can be far narrower than a hybrid functional's, and we haven't tested it against measurement.", "With spin–orbit coupling a gap in r²SCAN is usually too narrow, so it needn't be nearer the real one than the gap without."], "values": {"mean_charges_e": {"Fr": 0.98, "Pa": 3.3, "F": -0.69}, "charges_of_unlike_sites_e": {"F1": -0.73, "F2": -0.73, "F3": -0.68, "F4": -0.67}, "mean_basin_volumes_Å3": {"Fr": 40.8, "Pa": 15.4, "F": 16.9}}, "structure": {"cell": {"a": 8.567, "b": 10.895, "c": 14.579}, "sites": [["Fr", "4a", 0, 0, 0.25], ["Pa", "8j", 0.1394, 0.3191, 0], ["F", "4d", 0.5, 0, 0], ["F", "8j", 0.1349, 0.7164, 0], ["F", "16k", 0.0931, 0.1993, 0.1072], ["F", "16k", 0.2523, 0.0792, 0.398]], "relaxed_in": "r²SCAN", "starting_structure": "a guess, made by putting other elements into another crystal's structure, with its cell estimated from like compounds, by learned potentials and a fit to DFT's volumes"}, "ground_state": {"method": "r²SCAN", "program": "our DFT code", "energy_above_hull_meV_per_atom": 5, "magnetic_order": "none"}, "notes_on_the_results": {"notes": ["The basins leave out 24% of the cell, where the density is under 0.001 electrons per bohr³."]}, "run_times": {"this_property": ["Our DFT code, r²SCAN single point with Bader charges (28 atoms, 72 k-points): 35 s on 16 vCPUs (Intel Xeon)."]}}